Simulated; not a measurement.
{"property": "nucleation of a metal on a surface: a small cluster, flat against heaped", "metal": "Rh", "atoms": 2, "substrate": "bare monoclinic ZrO₂(-111)", "series": ["Rh clusters on bare monoclinic ZrO₂(-111), by the number of atoms", "Clusters of 2 atoms on bare monoclinic ZrO₂(-111), by the metal", "Clusters of 2 Rh atoms, by the substrate"], "slab": "The slab was cut from the bulk crystal, with 3 trilayers, of which the lowest is held. Its back is bare and relaxed. Its cell has 108 atoms.", "method": "Plane-wave PAW DFT, with a dipole correction, a 2×2 k-mesh and 0.03 eV of Gaussian smearing, from which the energies are extrapolated to none. r²SCAN+rVV10 (cutoff 570 eV) chose the structures. PBEsol (510 eV) and rev-vdW-DF2 (510 eV) relaxed those again wherever they give a value, with no wider search. All are on r²SCAN+rVV10's lattice. HSE06+D3(BJ) (510 eV) gives single points on r²SCAN+rVV10's structures. In the DFT code each final energy had a search for lower electronic states with collinear spins, which doesn't try every magnetic order. There is no spin–orbit, zero-point or thermal term, and no vibrations were calculated. The free atom is in each method's lowest state, which needn't be the real atom's.", "search": "The learned potentials PET-MAD-S v1.6.0 and PET-OMat-S v1.0.0 (with D3) and a third one relaxed 350 random, grown and altered starts, and any that split or came within 4.3 Å of its periodic image was dropped. r²SCAN+rVV10 at 450 eV on a 1×1 k-mesh shifted off Γ began to relax 17 of their low structures, and went on with 4, of which 1 had the full settings. A potential also chose some of the relaxations' steps, but every structure here ends on DFT's own forces (at most 0.06 eV/Å, or 0.08 in the other relaxed methods).", "definitions": "A cluster is heaped if an atom sits on top of others, or stands over 1.2 Å above one and clearly further from the slab, so an upright one counts. Any other is called flat, and can be tilted, puckered or even three-dimensional. Either may be a saddle. One under which a bond of the slab has parted counts apart, as reacted. Reactions, alloying and defects weren't searched for. But for their difference, the energies are of the lower of flat and heaped, and a positive binding is a gain.", "known_errors": "This method missed our own marks against measurements. In r²SCAN+rVV10, dimers' binding on metals had a median error of 47% (0.09 eV; always guessing the measured median gives 34%), too strong in 6 of 14, with the right sign in 10 of 11 changes over 0.1 eV. Lone atoms' binding, nearly all on metals, had a median error of 26% (0.53 eV; always guessing the measured median gives 15%), too strong in 21 of 26, with the right sign in 48 of 62 changes over 0.1 eV. Whether the flat cluster of six is the lower gave the observed wetting in 50 of 59 pairs, and wrongly said 'wets' in 9 and 'does not wet' in 0, while guessing that metals alone are wetted gets 50. No nitride, silica or passivated face was among these. A search of twice the effort from another seed, on 25 random pairs of this sort, ended over 0.1 eV lower for 8 of 129 structures and as much higher for 1 (by at most 1.2 eV, or 11% of that one's binding against free atoms). It found 6 forms that the first hadn't, and missed 3. With a denser mesh (and a metal one layer thicker) or a wider sheet, the binding per atom of 12 clusters of four against free atoms moved by at most 0.09 eV (2%). Heaped less flat moved by at most 0.11 eV (10% of its mean size), but for one case whose new search missed the lowest heap, by 2.0 eV.", "doubts": ["Some of these results are doubtful; see the notes after them."], "energies_eV": {"binding per atom, against lone adatoms": {"r²SCAN+rVV10": 0.66, "PBEsol": 0.83, "rev-vdW-DF2": 0.74, "HSE06+D3(BJ)": 0.62}, "binding of the last atom, against a lone adatom": {"r²SCAN+rVV10": 1.32, "PBEsol": 1.66, "rev-vdW-DF2": 1.47, "HSE06+D3(BJ)": 1.25}, "energy per atom over the bulk metal": {"r²SCAN+rVV10": 2.42, "PBEsol": 2.55, "rev-vdW-DF2": 2.44}, "binding per atom, against free atoms": {"r²SCAN+rVV10": 3.37, "PBEsol": 4.12, "rev-vdW-DF2": 3.67, "HSE06+D3(BJ)": 3.0}}, "agreement_on_the_sign": {"binding per atom, against lone adatoms": "all 4 methods agree"}, "forms_not_found": {"heaped": "Of the heaped structures that r²SCAN+rVV10 followed, 6 became flat."}, "structures_in_r²SCAN+rVV10": {"surface_cell_ang": [[11.97, 0.0], [-4.98, 11.11]], "flat": {"shape": "a line", "raised_atoms": 0, "distances_between_neighbours_ang": [2.6], "each_atom's_nearest_in_the_slab_ang": ["O 1.98, O 2.25", "O 1.98"], "heights_over_the_clean_slab's_highest_atom_but_H_ang": [0.46, 0.57], "largest_move_of_a_slab_atom_but_H_ang": 0.4, "bader_charge_e": 0.05, "atoms'_Hirshfeld_moments_muB": [0.0, 0.0], "moment_of_the_cell_muB": 0.0, "highest_filled_and_lowest_empty_level_on_the_mesh_from_the_vacuum_eV": [-4.59, -3.23], "binding_within_the_cluster_lifted_off_and_frozen_eV": 2.01, "binding_of_that_frozen_cluster_to_the_slab_eV": 4.72, "distance_to_its_periodic_image_ang": 10.0, "atoms_from_its_middle_ang": ["Rh 0.13 1.29 -0.06", "Rh -0.13 -1.29 0.06"], "nearest_slab_atoms_ang": ["O -0.73 -1.19 -1.82", "O 0.04 1.24 -2.03", "O 0.19 3.50 -0.50", "O -0.37 -3.51 -0.46", "Zr 1.34 -0.58 -1.91", "Zr -1.97 0.62 -1.65", "Zr 1.43 2.89 -2.01", "Zr -2.05 -2.86 -1.42", "O -3.14 -0.98 -0.96", "O -2.54 2.77 -1.04", "O 1.71 -2.60 -2.47"]}}, "states_in_HSE06+D3(BJ)": {"flat": {"moment_of_the_cell_muB": 0.0, "highest_filled_and_lowest_empty_level_on_the_mesh_from_the_vacuum_eV": [-5.14, -2.65]}, "clean slab": {"band_edges_from_the_vacuum_on_a_2x2_mesh_through_Gamma_eV": [-7.54, -2.34]}}, "lone_adatom": {"binding_against_the_free_atom_eV": {"r²SCAN+rVV10": 2.71, "PBEsol": 3.29, "rev-vdW-DF2": 2.93, "HSE06+D3(BJ)": 2.37}, "in_r²SCAN+rVV10": {"each_atom's_nearest_in_the_slab_ang": ["O 2.12, O 2.18"], "heights_over_the_clean_slab's_highest_atom_but_H_ang": [0.45], "largest_move_of_a_slab_atom_but_H_ang": 0.53, "bader_charge_e": 0.09, "atoms'_Hirshfeld_moments_muB": [0.9], "moment_of_the_cell_muB": 1.0, "highest_filled_and_lowest_empty_level_on_the_mesh_from_the_vacuum_eV": [-4.98, -3.17]}}, "free_atom's_unpaired_electrons": {"r²SCAN+rVV10": 3.0, "PBEsol": 3.0, "rev-vdW-DF2": 3.0, "HSE06+D3(BJ)": 3.0}, "bulk_metal_cohesive_energy_eV": {"r²SCAN+rVV10": 5.79, "PBEsol": 6.67, "rev-vdW-DF2": 6.11}, "clean_slab_in_r²SCAN+rVV10": {"band_edges_from_the_vacuum_on_a_2x2_mesh_through_Gamma_eV": [-6.85, -2.73]}, "notes_on_the_results": {"doubts": ["With 1 Rh a reacted structure lies lower in r²SCAN+rVV10, so the intact ones that the energies use are only metastable."]}, "run_times": ["relaxations with a learned potential, and not DFT, 5 runs (109 to 110 atoms): 1 to 14 s each on one shared H100.", "search for a cluster's structures on the learned potential PET-MAD-S v1.6.0, 2 runs (109 to 110 atoms): 349 to 667 s each on 8 vCPUs (AMD EPYC, Intel Xeon).", "search for a cluster's structures on the learned potential PET-OMat-S v1.0.0, 2 runs (109 to 110 atoms): 297 to 549 s each on 8 vCPUs (AMD EPYC).", "r²SCAN+rVV10 points of a first look at a cluster, in the DFT code, 14 runs (109 to 110 atoms): 211 to 482 s each on 8 vCPUs (AMD EPYC, AMD EPYC 9755, Intel Xeon).", "r²SCAN+rVV10 points of a first look at a cluster (first steps chosen on PET-MAD-S v1.6.0, corrected to them), in the DFT code, 5 runs (109 to 110 atoms): 239 to 1,134 s each on 8 vCPUs (AMD EPYC, AMD EPYC 9755, Intel Xeon).", "r²SCAN+rVV10 points of a first look at a cluster (first steps chosen on PET-OMat-S v1.0.0, corrected to them), in the DFT code, 10 runs (109 to 110 atoms): 352 to 564 s each on 8 vCPUs (AMD EPYC, AMD EPYC 9755, Intel Xeon).", "r²SCAN+rVV10 points that relax a cluster (first steps chosen on PET-MAD-S v1.6.0, corrected to them), in the DFT code, 3 runs (109 to 110 atoms): 74 to 1,151 s each on 8 vCPUs (AMD EPYC 9755, Intel Xeon).", "r²SCAN+rVV10 points that relax a cluster (first steps chosen on PET-OMat-S v1.0.0, corrected to them), in the DFT code, 2 runs (110 atoms): 1,343 to 3,770 s each on 8 vCPUs (AMD EPYC 9755, Intel Xeon).", "r²SCAN+rVV10 points that relax a cluster, with the search for lower states (first steps chosen on PET-MAD-S v1.6.0, corrected to them), in the DFT code, 2 runs (109 to 110 atoms): 841 to 894 s each on 16 vCPUs (AMD EPYC, Intel Xeon).", "PBEsol points that relax a cluster, with the search for lower states (first steps chosen on PET-MAD-S v1.6.0, corrected to them), in the DFT code, 2 runs (109 to 110 atoms): 212 to 1,113 s each on 16 vCPUs (AMD EPYC, Intel Xeon).", "rev-vdW-DF2 points that relax a cluster, with the search for lower states (first steps chosen on PET-MAD-S v1.6.0, corrected to them), in the DFT code, 2 runs (109 to 110 atoms): 443 to 516 s each on 16 vCPUs (AMD EPYC, Intel Xeon).", "HSE06+D3(BJ) single point of a cluster on its slab, with the search for lower states, in the DFT code, 2 runs (109 to 110 atoms): 57 to 115 s each on one H100.", "r²SCAN+rVV10 single points of a cluster lifted off its slab, with the search for lower states, in the DFT code (2 atoms): 665 s on 8 vCPUs (Intel Xeon).", "r²SCAN+rVV10 relaxation of a clean slab (108 atoms): 645 s on 16 vCPUs (Intel Xeon).", "test of whether clusters break a slab's bonds, on the learned potential PET-MAD-S v1.6.0 (112 atoms): 321 s on 4 vCPUs (AMD EPYC).", "test of whether clusters break a slab's bonds, on the learned potential PET-OMat-S v1.0.0 (112 atoms): 300 s on 4 vCPUs (AMD EPYC).", "drawing of a cluster's random starts, 14 runs (109 to 114 atoms): 2 to 4 s each on 4 vCPUs (AMD EPYC).", "r²SCAN+rVV10 points that relax a cluster, in the DFT code, 4 runs (109 atoms): 52 to 214 s each on 8 vCPUs (AMD EPYC, AMD EPYC 9755, Intel Xeon).", "r²SCAN+rVV10 points that relax a cluster, with the search for lower states, in the DFT code, 2 runs (109 atoms): 445 to 1,021 s each on 16 vCPUs (AMD EPYC, Intel Xeon 6975P-C).", "PBEsol relaxation of a clean slab, 2 runs (108 atoms): 99 to 206 s each on 16 vCPUs (Intel Xeon).", "rev-vdW-DF2 relaxation of a clean slab, 2 runs (108 atoms): 133 to 231 s each on 16 vCPUs (Intel Xeon).", "r²SCAN+rVV10 single point of a clean slab, with the search for lower states, in the DFT code (108 atoms): 522 s on 16 vCPUs (AMD EPYC 9755).", "r²SCAN+rVV10 states of a free atom in the DFT code (1 atoms): 56 s on 8 vCPUs (AMD EPYC).", "r²SCAN+rVV10 relaxation of a bulk metal in the DFT code (1 atoms): 12 s on 8 vCPUs (AMD EPYC).", "r²SCAN+rVV10 single point of a clean slab, for its band edges, in the DFT code (108 atoms): 24 s on 32 vCPUs (Intel Xeon).", "PBEsol single point of a clean slab, with the search for lower states, in the DFT code (108 atoms): 89 s on 16 vCPUs (AMD EPYC).", "PBEsol states of a free atom in the DFT code (1 atoms): 18 s on 8 vCPUs (AMD EPYC).", "PBEsol relaxation of a bulk metal in the DFT code (1 atoms): 8 s on 8 vCPUs (AMD EPYC).", "rev-vdW-DF2 single point of a clean slab, with the search for lower states, in the DFT code (108 atoms): 103 s on 16 vCPUs (AMD EPYC).", "rev-vdW-DF2 states of a free atom in the DFT code (1 atoms): 38 s on 8 vCPUs (AMD EPYC).", "rev-vdW-DF2 relaxation of a bulk metal in the DFT code (1 atoms): 8 s on 8 vCPUs (AMD EPYC).", "HSE06+D3(BJ) single point of a clean slab, with the search for lower states, in the DFT code (108 atoms): 2,387 s on 32 vCPUs (AMD EPYC 9755).", "HSE06+D3(BJ) states of a free atom in the DFT code (1 atoms): 57 s on 8 vCPUs (AMD EPYC).", "HSE06+D3(BJ) single point of a clean slab, for its band edges, in the DFT code (108 atoms): 110 s on 32 vCPUs (Intel Xeon)."]}